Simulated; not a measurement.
{"material": "Pbcn V₂C(010) on P6₃mc AlN(10-10)", "family": "metals on semiconductors and insulators", "design": {"substrate": "AlN", "film": "V2C", "fit": 1}, "method": "One abrupt interface between two stoichiometric slabs in vacuum, at 0 K, with the film strained to the substrate. Indices are on the axes of each space group's standard setting. Each crystal was relaxed beforehand in r²SCAN+rVV10 in VASP. The learned potential PET-MAD ranked its faces and endings, and with D3 chose the arrangement, and but for magnetic metals and some other magnets set the film's thinning and inner displacements and each slab's far face, which DFT holds as they are. r²SCAN+rVV10 in our DFT code (PAW, 480 eV, dipole correction) relaxed up to 6 Å on each side of the interface, and the same atoms of each slab alone, for up to three pairs of endings. The values are those of the pair with the highest work of separation less the cost of its two cuts, which is the potential's less what the bare slabs gain in DFT. Band edges are those of the unstrained bulk crystals in HSE06, plus any spin–orbit shift from r²SCAN in VASP, lined up by the atoms' potentials in each slab's middle, and followed to the interface along any field there.", "check_against_measurements": {"summary": "The barriers were compared with published measurements on 249 pairs, whatever face was measured and with a pair's two barriers related by its measured gap, and were 0.45 eV off for electrons and 0.53 for holes (root mean square), with the largest misses on wide gaps. Their differences between two substrates under one metal beat predicting none, though for electrons only narrowly without the gaps of over 5 eV, but those between two metals on one substrate didn't: they were 0.44 eV off against 0.38, though 70% of those measured at 0.2 eV or more had the right sign. The works were compared with those of 62 pairs, mostly from liquid drops on ceramics or glass and then raised by 28% (the median by which the solid metals' calculated surface energies exceed their liquids' measured surface tensions), and were 0.76 J/m² too high on average, most of all on nitrides, SiC and diamond, and their differences were worse than predicting none (1.04 against 0.54 J/m²). The dipole is unchecked. Where two metals' barriers were calculated to differ by 0.65 eV or more, the measured difference was typically a third of that, so a ranking of metals is the calculation's, and may not hold in real contacts. The 25 electron barriers that were calculated at 0.6 eV or less, with 1.5 eV or more for holes, were 0.5 eV too low on average. About a fifth of the library was added after this comparison: most of its magnets, ordered alloys and semimetals, every crystal of over 24 atoms, and those with Pr, Nd or a noble gas. Eleven electron barriers with those metals, seven of them Cr's, were then 0.77 eV off, or 0.43 without Cr on BN, which was 2.2 eV too low. Three more were stopped unfinished.", "properties": {"electron barrier": {"bar": "missed, with an error in a change of substrate of 0.63 eV, against a bar of 0.40 and 1.31 for predicting no change", "least_change_taken_as_resolved": "0.65 eV"}, "hole barrier": {"bar": "missed, with an error in a change of substrate of 0.80 eV, against a bar of 0.40 and 1.71 for predicting no change", "least_change_taken_as_resolved": "0.8 eV"}}, "failed": {"a barrier's change between two metals on one substrate": "an error of 0.44 eV, against a bar of 0.40 and 0.38 for predicting no change", "work of separation": "an error in a change of 1.04 J/m², against a bar of 0.45 and 0.54 for predicting no change"}}, "known_limit": "Against measurements of liquid metals on crystals with a gap, this method's works of separation did worse than predicting no change. They are those of ideal, clean faces, and can be many times the measured ones, above all on diamond, SiC and nitrides.", "warnings": ["Nothing tests how far the two crystals would react in time, or whether this interface could be grown. Other faces, endings or oxygen contents can give very different values."], "substrate": {"formula": "AlN", "space_group": "P6_3mc", "lattice_lengths_A": [3.102, 3.102, 4.972], "face": "(10-10)", "cells_in_the_ending": 1, "outer_planes_before_relaxing": "AlN, AlN at 0.9 Å, AlN at 2.7 Å", "on_the_relaxed_bare_face": "each element's outermost atom lies at a depth of 0.0 Å for N and 0.2 Å for Al", "hse06_gap_eV": 5.64, "r2scan_rvv10_gap_without_spin_orbit_coupling_eV": 4.88, "spin_orbit_coupling_included": false, "bare_ionisation_energy_eV": 6.85, "bare_electron_affinity_eV": 1.21}, "film": {"formula": "V2C", "space_group": "Pbcn", "lattice_lengths_A": [4.504, 5.737, 4.997], "face": "(010)", "cells_in_the_ending": 1, "outer_planes_before_relaxing": "V₂C, V₂C at 1.5 Å, V₂C at 2.9 Å", "on_the_relaxed_bare_face": "each element's outermost atom lies at a depth of 0.0 Å for C and 0.2 Å for V", "note": "The lattice lengths are the unstrained crystal's, and the bare levels the strained film's.", "bare_work_function_eV": 3.73}, "fit": "2 cells of V₂C(010) on 3 of AlN(10-10), with [001] along [0001], in 46.3 Å² and 144 atoms; the film is strained by +3.3% and −0.5% in the plane and −1.2% along its normal", "values": {"electron_barrier_eV": 2.06, "hole_barrier_eV": 3.58, "work_of_separation_J_per_m2": 3.52, "shortest_distance_across_A": 1.94, "interface_dipole_eV": 0.46}, "standard_errors": {"work_of_separation_J_per_m2": 0.02, "electron_barrier_eV": 0.08, "hole_barrier_eV": 0.08, "interface_dipole_eV": 0.13, "shortest_distance_across_A": 0.01}, "definitions": {"electron_barrier_eV": "The substrate's conduction edge less the Fermi level.", "hole_barrier_eV": "The Fermi level less the substrate's valence edge.", "work_of_separation_J_per_m2": "The energy to part the interface into two relaxed slabs, with the film still strained.", "shortest_distance_across_A": "The shortest distance between an atom of the substrate and one of the film.", "interface_dipole_eV": "How far joining raises the film's levels against the substrate's, from where a common vacuum level puts them.", "standard_errors": "Rough allowances for tied endings, a field in a slab, charge in r²SCAN's bands or a semimetal's gap on the k-mesh. They aren't statistical, and leave out the method's own error."}, "search": ["the learned potential PET-MAD, with D3's dispersion, relaxed 32 placings of 2 pairs of endings, and has a work of separation of 3.89 J/m² for this one", "AlN ends, before relaxing and in one cell of its face, in AlN, AlN at 0.9 Å, AlN at 2.7 Å", "V₂C ends, before relaxing and in one cell of its face, in V₂C, V₂C at 1.5 Å, V₂C at 2.9 Å"], "other_endings": ["in the same DFT with V₂C ending in V₂C, V₂C at 1.4 Å, V₂C at 2.9 Å, which ranks 0.06 J/m² behind: electron barrier 2.23 eV, hole barrier 3.41 eV, dipole +0.20 eV and work of separation 3.56 J/m², with a bare work function of 3.64 eV for V₂C and C–Al nearest across (its joined cell's furthest atom, of Al, moved 0.18 Å)", "another pair of endings ties with the first, in this ranking or in the potential's alone, so its values could have come first"], "bonding": "shortest distance across 1.94 Å (C–Al, the film's atom first); contacts within 1.17 times their covalent radii and 0.7 Å of both atoms' shortest: C–Al 6.5 per nm² at 1.94–2.29 Å, V–N 10.8 per nm² at 1.97–2.60 Å, V–Al 4.3 per nm² at 2.54–2.82 Å", "structure": {"cell_A": [[0.0, 4.972, 0.0], [-9.305, 0.0, 0.0], [0.0, 0.0, 44.8]], "symbols": "Al N Al N Al N Al N Al N Al N Al N Al N Al N Al N Al N Al N Al N Al N Al N Al N Al N Al N Al N Al N Al N Al N Al N Al N Al N Al N Al N Al N Al N Al N Al N Al N Al N Al N Al N Al N Al N Al N Al N Al N Al N Al N V V C C V V V V C C V V V V C C V V V V C C V V V V C C V V V V C C V V V V C C V V V V C C V V V V C C V V V V C C V V", "substrate_atoms": 84, "positions_from_the_learned_potential_A": [[-3.1, 4.84, 6.88], [-3.1, 3.09, 6.68], [-4.65, 2.5, 7.45], [-4.65, 0.6, 7.51], [-4.65, 4.95, 9.36], [-4.65, 3.06, 9.32], [-6.2, 2.49, 10.2], [-6.2, 0.59, 10.21], [-3.1, 4.96, 12.0], [-3.1, 3.07, 12.0], [-4.65, 2.48, 12.9], [-4.65, 0.58, 12.9], [-4.65, 4.96, 14.69], [-4.65, 3.07, 14.69], [-6.2, 2.48, 15.58], [-6.2, 0.58, 15.58], [-3.1, 4.96, 17.37], [-3.1, 3.07, 17.37], [-4.65, 2.48, 18.27], [-4.65, 0.58, 18.27], [-4.65, 4.96, 20.06], [-4.65, 3.06, 20.09], [-6.21, 2.49, 20.95], [-6.2, 0.59, 20.98], [-3.08, 4.87, 22.75], [-3.04, 2.99, 22.75], [-4.64, 2.43, 23.57], [-4.61, 0.51, 23.72], [-0.0, 4.84, 6.88], [-0.0, 3.09, 6.68], [-1.55, 2.5, 7.45], [-1.55, 0.6, 7.51], [-1.55, 4.95, 9.36], [-1.55, 3.06, 9.32], [-3.1, 2.49, 10.2], [-3.1, 0.59, 10.21], [-0.0, 4.96, 12.0], [-0.0, 3.07, 12.0], [-1.55, 2.48, 12.9], [-1.55, 0.58, 12.9], [-1.55, 4.96, 14.69], [-1.55, 3.07, 14.69], [-3.1, 2.48, 15.58], [-3.1, 0.58, 15.58], [-0.0, 4.96, 17.37], [-0.0, 3.07, 17.37], [-1.55, 2.48, 18.27], [-1.55, 0.58, 18.27], [-1.56, 4.95, 20.04], [-1.56, 3.06, 20.04], [-3.08, 2.44, 20.94], [-3.1, 0.55, 20.99], [-0.03, 0.03, 22.7], [-0.04, 3.12, 22.64], [-1.46, 2.43, 23.7], [-1.58, 0.52, 23.76], [-6.21, 4.84, 6.88], [-6.2, 3.09, 6.68], [-7.75, 2.5, 7.45], [-7.76, 0.6, 7.51], [-7.76, 4.95, 9.36], [-7.76, 3.06, 9.32], [-0.0, 2.49, 10.2], [-0.0, 0.59, 10.21], [-6.2, 4.96, 12.0], [-6.2, 3.07, 12.0], [-7.75, 2.48, 12.9], [-7.75, 0.58, 12.9], [-7.75, 4.96, 14.69], [-7.75, 3.07, 14.69], [-9.3, 2.48, 15.58], [-9.3, 0.58, 15.58], [-6.2, 4.96, 17.37], [-6.2, 3.07, 17.37], [-7.75, 2.48, 18.27], [-7.75, 0.58, 18.27], [-7.75, 0.0, 20.05], [-7.74, 3.08, 20.06], [-0.01, 2.49, 20.88], [-0.01, 0.6, 20.94], [-6.2, 0.03, 22.76], [-6.23, 3.1, 22.81], [-7.86, 2.59, 23.6], [-7.77, 0.67, 23.6], [-1.05, 1.91, 37.93], [-7.6, 3.62, 37.92], [-6.67, 0.29, 38.12], [-8.99, 2.77, 36.77], [-0.84, 4.42, 36.68], [-7.84, 1.13, 36.67], [-7.84, 3.64, 35.31], [-0.85, 1.91, 35.32], [-9.0, 0.29, 35.24], [-6.67, 2.78, 33.9], [-7.83, 1.15, 33.83], [-0.86, 4.4, 33.83], [-0.86, 1.92, 32.5], [-7.82, 3.63, 32.5], [-6.67, 0.29, 32.44], [-8.99, 2.78, 31.07], [-0.84, 4.41, 31.01], [-7.85, 1.15, 31.01], [-7.84, 3.64, 29.68], [-0.85, 1.92, 29.67], [-8.99, 0.29, 29.61], [-6.68, 2.77, 28.28], [-7.79, 1.12, 28.22], [-0.83, 4.42, 28.17], [-0.9, 1.99, 26.82], [-7.84, 3.54, 26.82], [-6.67, 0.25, 26.72], [-9.01, 2.72, 25.35], [-0.79, 4.49, 25.45], [-8.12, 0.91, 25.52], [-5.71, 1.91, 37.93], [-2.95, 3.62, 37.92], [-2.01, 0.29, 38.12], [-4.34, 2.77, 36.77], [-5.49, 4.42, 36.68], [-3.19, 1.13, 36.67], [-3.19, 3.64, 35.31], [-5.5, 1.91, 35.32], [-4.35, 0.29, 35.24], [-2.02, 2.78, 33.9], [-3.18, 1.15, 33.83], [-5.51, 4.4, 33.83], [-5.52, 1.92, 32.5], [-3.17, 3.63, 32.5], [-2.02, 0.29, 32.44], [-4.34, 2.78, 31.07], [-5.49, 4.41, 31.01], [-3.19, 1.15, 31.01], [-3.18, 3.65, 29.68], [-5.5, 1.91, 29.68], [-4.35, 0.29, 29.61], [-2.02, 2.79, 28.29], [-3.2, 1.16, 28.18], [-5.54, 4.4, 28.21], [-5.54, 1.94, 26.86], [-3.13, 3.6, 26.82], [-2.03, 0.31, 26.78], [-4.36, 2.76, 25.47], [-5.22, 4.5, 25.51], [-3.29, 1.06, 25.43]], "relaxed_positions_A": [[-3.1, 4.84, 6.88], [-3.1, 3.09, 6.68], [-4.65, 2.5, 7.45], [-4.65, 0.6, 7.51], [-4.65, 4.95, 9.36], [-4.65, 3.06, 9.32], [-6.2, 2.49, 10.2], [-6.2, 0.59, 10.21], [-3.1, 4.96, 12.0], [-3.1, 3.07, 12.0], [-4.65, 2.48, 12.9], [-4.65, 0.58, 12.9], [-4.65, 4.96, 14.69], [-4.65, 3.07, 14.69], [-6.2, 2.48, 15.58], [-6.2, 0.58, 15.58], [-3.1, 4.96, 17.37], [-3.1, 3.07, 17.37], [-4.65, 2.48, 18.27], [-4.65, 0.58, 18.27], [-4.64, 4.96, 20.07], [-4.64, 3.06, 20.08], [-6.21, 2.5, 20.96], [-6.19, 0.6, 20.97], [-3.07, 4.88, 22.8], [-3.03, 3.0, 22.77], [-4.64, 2.44, 23.59], [-4.62, 0.52, 23.72], [-0.0, 4.84, 6.88], [-0.0, 3.09, 6.68], [-1.55, 2.5, 7.45], [-1.55, 0.6, 7.51], [-1.55, 4.95, 9.36], [-1.55, 3.06, 9.32], [-3.1, 2.49, 10.2], [-3.1, 0.59, 10.21], [0.0, 4.96, 12.0], [0.0, 3.07, 12.0], [-1.55, 2.48, 12.9], [-1.55, 0.58, 12.9], [-1.55, 4.96, 14.69], [-1.55, 3.07, 14.69], [-3.1, 2.48, 15.58], [-3.1, 0.58, 15.58], [0.0, 4.96, 17.37], [0.0, 3.07, 17.37], [-1.55, 2.48, 18.27], [-1.55, 0.58, 18.27], [-1.56, 4.96, 20.06], [-1.56, 3.07, 20.03], [-3.07, 2.45, 20.98], [-3.09, 0.55, 21.0], [-0.02, 0.03, 22.73], [-0.03, 3.12, 22.63], [-1.42, 2.44, 23.77], [-1.56, 0.51, 23.78], [-6.21, 4.84, 6.88], [-6.2, 3.09, 6.68], [-7.75, 2.5, 7.45], [-7.76, 0.6, 7.51], [-7.76, 4.95, 9.36], [-7.76, 3.06, 9.32], [-0.0, 2.49, 10.2], [-0.0, 0.59, 10.21], [-6.2, 4.96, 12.0], [-6.2, 3.07, 12.0], [-7.75, 2.48, 12.9], [-7.75, 0.58, 12.9], [-7.75, 4.96, 14.69], [-7.75, 3.07, 14.69], [-9.3, 2.48, 15.58], [-9.3, 0.58, 15.58], [-6.2, 4.96, 17.37], [-6.2, 3.07, 17.37], [-7.75, 2.48, 18.27], [-7.75, 0.58, 18.27], [-7.75, 0.0, 20.06], [-7.74, 3.08, 20.05], [-0.01, 2.49, 20.9], [-0.01, 0.6, 20.94], [-6.2, 0.04, 22.77], [-6.22, 3.11, 22.78], [-7.84, 2.62, 23.63], [-7.76, 0.69, 23.6], [-1.11, 1.9, 38.0], [-7.65, 3.61, 37.99], [-6.72, 0.28, 38.18], [-9.04, 2.76, 36.83], [-0.89, 4.41, 36.74], [-7.89, 1.12, 36.74], [-7.9, 3.63, 35.37], [-0.9, 1.9, 35.38], [-9.05, 0.28, 35.3], [-6.72, 2.77, 33.97], [-7.88, 1.14, 33.89], [-0.91, 4.39, 33.89], [-0.92, 1.91, 32.56], [-7.87, 3.62, 32.57], [-6.72, 0.28, 32.5], [-9.05, 2.77, 31.14], [-0.9, 4.4, 31.08], [-7.9, 1.14, 31.08], [-7.87, 3.63, 29.74], [-0.92, 1.9, 29.74], [-9.04, 0.28, 29.68], [-6.73, 2.76, 28.32], [-7.88, 1.12, 28.24], [-0.89, 4.4, 28.24], [-0.89, 1.98, 26.91], [-7.91, 3.56, 26.88], [-6.73, 0.26, 26.76], [-9.07, 2.76, 25.33], [-0.78, 4.55, 25.52], [-8.14, 0.95, 25.52], [-5.76, 1.9, 38.0], [-3.0, 3.61, 37.99], [-2.07, 0.28, 38.18], [-4.39, 2.76, 36.83], [-5.54, 4.41, 36.74], [-3.24, 1.12, 36.74], [-3.24, 3.63, 35.37], [-5.56, 1.9, 35.38], [-4.4, 0.28, 35.3], [-2.07, 2.77, 33.97], [-3.23, 1.14, 33.89], [-5.56, 4.39, 33.89], [-5.57, 1.91, 32.56], [-3.22, 3.62, 32.57], [-2.07, 0.28, 32.5], [-4.4, 2.77, 31.14], [-5.55, 4.4, 31.08], [-3.25, 1.14, 31.08], [-3.22, 3.64, 29.75], [-5.58, 1.9, 29.75], [-4.4, 0.29, 29.68], [-2.07, 2.78, 28.34], [-3.25, 1.15, 28.23], [-5.56, 4.4, 28.24], [-5.57, 1.92, 26.93], [-3.24, 3.6, 26.92], [-2.07, 0.3, 26.83], [-4.39, 2.78, 25.48], [-5.28, 4.49, 25.53], [-3.39, 1.07, 25.53]], "largest_force_eV_per_A": 0.049}, "run_times": ["structure search with the learned potential PET-MAD and D3 (144 atoms): 364 s on 16 vCPUs (AMD EPYC).", "r²SCAN+rVV10 potentials and edges of a bulk crystal in our DFT code (4 atoms): 4 s on 16 vCPUs (AMD EPYC).", "HSE06 band edges of a bulk crystal in our DFT code (4 atoms): 8 s on 16 vCPUs (Intel Xeon).", "r²SCAN+rVV10 relaxation of a slab in our DFT code, 5 runs (60 to 144 atoms): 91 to 727 s each on 16 vCPUs (AMD EPYC, Intel Xeon).", "r²SCAN+rVV10 single point of a slab in our DFT code, 5 runs (60 to 144 atoms): 52 to 327 s each on 16 vCPUs (AMD EPYC)."]}